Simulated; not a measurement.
{"material": "P6₃mc ZnO(0001)A on R-3m NaScO₂(0001)", "family": "junctions of semiconductors and insulators", "design": {"substrate": "NaScO2", "film": "ZnO", "fit": 1}, "method": "One abrupt interface between two stoichiometric slabs in vacuum, at 0 K, with the film strained to the substrate. Indices are on the axes of each space group's standard setting. Each crystal was relaxed beforehand in r²SCAN+rVV10 in VASP. The learned potential PET-MAD ranked its faces and endings, and with D3 chose the arrangement, and but for magnetic metals and some other magnets set the film's thinning and inner displacements and each slab's far face, which DFT holds as they are. r²SCAN+rVV10 in our DFT code (PAW, 480 eV, dipole correction) relaxed up to 6 Å on each side of the interface, and the same atoms of each slab alone, for up to three pairs of endings. The values are those of the pair with the highest work of separation less the cost of its two cuts, which is the potential's less what the bare slabs gain in DFT. Band edges are those of the unstrained bulk crystals in HSE06, plus any spin–orbit shift from r²SCAN in VASP, lined up by the atoms' potentials in each slab's middle, and followed to the interface along any field there.", "check_against_measurements": {"summary": "The valence offsets were compared with published measurements on 103 pairs, whatever face was measured, and the conduction offsets on 40, many of them derived from measured gaps. They were 0.91 and 0.93 eV off (root mean square). Half of the valence offsets were within 0.38 eV, but 19 missed by over 1 eV, and the worst by 3.9 eV. Sorted afterwards, those with a face that is said to be made neutral by a partly filled plane, or with a warning of a field, did no better than predicting no change, and those with a gap of over 6 eV were about 1.2 eV off. The work and the dipole are unchecked. About a fifth of the library was added after this comparison: most of its magnets, ordered alloys and semimetals, every crystal of over 24 atoms, and those with Pr, Nd or a noble gas.", "properties": {"valence offset": {"bar": "missed, with a mean error in a change of 0.92 eV, against a bar of 0.35 and 1.76 for predicting no change", "least_change_taken_as_resolved": "0.95 eV"}, "conduction offset": {"bar": "missed, with a mean error in a change of 0.70 eV, against a bar of 0.35 and 1.42 for predicting no change", "least_change_taken_as_resolved": "0.95 eV"}}}, "known_limit": "Our DFT code often warns that a k-mesh, which is shifted off Γ, lacks the crystal's symmetry. For 107 bulk crystals with that warning, the HSE06 gaps were within 0.1 eV of VASP's. Its effect on the slabs is untested.", "warnings": ["Nothing tests how far the two crystals would react in time, or whether this interface could be grown. Other faces, endings or oxygen contents can give very different values."], "caution": "Some of these results are doubtful; see the notes after them.", "substrate": {"formula": "NaScO2", "space_group": "R-3m", "lattice_lengths_A": [3.155, 3.155, 16.061], "face": "(0001)", "cells_in_the_ending": 2, "outer_planes_before_relaxing": "Na, O₂ at 1.6 Å, Sc₂ at 2.7 Å", "on_the_relaxed_bare_face": "each element's outermost atom lies at a depth of 0.0 Å for Na, 1.3 Å for O and 2.3 Å for Sc", "hse06_gap_eV": 5.79, "r2scan_rvv10_gap_without_spin_orbit_coupling_eV": 4.54, "spin_orbit_coupling_included": false, "bare_ionisation_energy_eV": 2.89, "bare_electron_affinity_eV": -2.9}, "film": {"formula": "ZnO", "space_group": "P6_3mc", "lattice_lengths_A": [3.232, 3.232, 5.202], "face": "(0001)A", "cells_in_the_ending": 4, "outer_planes_before_relaxing": "Zn₃, O₄ at 0.6 Å, Zn₄ at 2.6 Å", "on_the_relaxed_bare_face": "each element's outermost atom lies at a depth of 0.0 Å for Zn and 0.3 Å for O", "note": "The lattice lengths are the unstrained crystal's, and the bare levels the strained film's.", "hse06_gap_eV": 2.52, "r2scan_rvv10_gap_without_spin_orbit_coupling_eV": 1.19, "spin_orbit_coupling_included": true, "bare_ionisation_energy_eV": 5.78, "bare_electron_affinity_eV": 3.26}, "fit": "4 cells of ZnO(0001)A on 4 of NaScO₂(0001), with [2-1-10] along [1-210], in 34.5 Å² and 136 atoms; the film is strained by −2.4% and −2.4% in the plane and +2.4% along its normal", "values": {"valence_offset_eV": 0.82, "conduction_offset_eV": -2.45, "work_of_separation_J_per_m2": 1.75, "shortest_distance_across_A": 2.02, "interface_dipole_eV": 3.71, "alignment": "straddling (type I), with the lower conduction edge in ZnO and the higher valence edge in ZnO"}, "standard_errors": {"valence_offset_eV": 0.08, "conduction_offset_eV": 0.08, "interface_dipole_eV": 0.08}, "definitions": {"valence_offset_eV": "The film's valence edge less the substrate's.", "conduction_offset_eV": "The film's conduction edge less the substrate's.", "work_of_separation_J_per_m2": "The energy to part the interface into two relaxed slabs, with the film still strained.", "shortest_distance_across_A": "The shortest distance between an atom of the substrate and one of the film.", "interface_dipole_eV": "How far joining raises the film's levels against the substrate's, from where a common vacuum level puts them.", "standard_errors": "Rough allowances for tied endings, a field in a slab, charge in r²SCAN's bands or a semimetal's gap on the k-mesh. They aren't statistical, and leave out the method's own error."}, "search": ["the learned potential PET-MAD, with D3's dispersion, relaxed 32 placings of 2 pairs of endings, and has a work of separation of 1.88 J/m² for this one", "NaScO₂(0001) is made neutral by a partly filled outer plane, and ends, before relaxing and in 2 cells of its face, in Na, O₂ at 1.6 Å, Sc₂ at 2.7 Å", "ZnO(0001)A is made neutral by a partly filled outer plane, and ends, before relaxing and in 4 cells of its face, in Zn₃, O₄ at 0.6 Å, Zn₄ at 2.6 Å"], "other_endings": ["in the same DFT with ZnO ending in O, Zn₄ at 2.0 Å, O₄ at 2.6 Å, which ranks 1.02 J/m² behind: valence offset −2.00 eV, conduction offset −5.26 eV, dipole +2.34 eV and work of separation 0.61 J/m², with a bare ionisation energy of 7.23 eV for ZnO and O–Na nearest across (its joined cell's furthest atom, of O, moved 1.98 Å; less sure, for a field in a slab, charge in r²SCAN's own bands, states deep in a bare slab's gap, a rearranged joined cell and a rearranged bare slab)"], "bonding": "shortest distance across 2.02 Å (Zn–O, the film's atom first); contacts within 1.17 times their covalent radii and 0.7 Å of both atoms' shortest: Zn–O 5.8 per nm² at 2.02 Å, O–Na 17.4 per nm² at 2.14–2.58 Å, Zn–Na 11.6 per nm² at 2.49–2.54 Å", "structure": {"cell_A": [[-6.31, 0.0, 0.0], [3.155, -5.465, 0.0], [0.0, 0.0, 60.48]], "symbols": "Na O O Sc Sc O O Na Na O O Sc Sc O O Na Na O O Sc Sc O O Na Na O O Sc Sc O O Na Na O O Sc Sc O O Na Na O O Sc Sc O O Na Na O O Sc Sc O O Na Na O O Sc Sc O O Na Zn O O O O Zn Zn Zn Zn O O O O Zn Zn Zn Zn O O O O Zn Zn Zn Zn O O O O Zn Zn Zn Zn O O O O Zn Zn Zn Zn O O O O Zn Zn Zn Zn O O O O Zn Zn Zn Zn O O O O Zn Zn Zn Zn O O O O Zn Zn Zn", "substrate_atoms": 64, "positions_from_the_learned_potential_A": [[-3.21, -1.86, 7.88], [-4.7, -2.71, 9.28], [-1.62, -2.76, 9.18], [-1.55, -0.9, 10.24], [-3.17, -3.65, 10.36], [-3.14, -1.81, 11.43], [-0.02, -1.83, 11.4], [-1.57, -2.73, 12.95], [1.57, -2.74, 12.97], [-3.16, -3.64, 14.54], [-1.58, -0.91, 14.54], [0.0, -1.82, 15.65], [-3.16, -1.82, 15.65], [-1.58, -2.73, 16.76], [-0.0, -0.0, 16.76], [-1.58, -0.91, 18.32], [-3.16, -3.64, 18.32], [-3.16, -1.82, 19.89], [0.0, -1.82, 19.89], [-4.73, -2.73, 21.0], [-1.58, -2.73, 21.0], [-1.58, -0.91, 22.11], [-3.16, -3.64, 22.11], [-0.01, -1.81, 23.67], [-3.15, -1.82, 23.68], [-1.57, -2.71, 25.23], [1.57, -2.74, 25.22], [-3.17, -3.64, 26.34], [-1.59, -0.91, 26.38], [-0.0, -1.83, 27.48], [-3.15, -1.82, 27.4], [-1.62, -3.05, 28.84], [-1.63, -4.59, 7.88], [-3.12, -5.45, 9.28], [-3.2, -0.02, 9.18], [0.02, -3.63, 10.24], [-4.75, -0.92, 10.36], [-1.56, -4.54, 11.43], [1.56, -4.57, 11.4], [0.01, -5.46, 12.95], [-0.01, -0.01, 12.97], [-4.73, -0.91, 14.54], [0.0, -3.64, 14.54], [1.58, -4.55, 15.65], [-1.58, -4.55, 15.65], [-3.16, -0.0, 16.76], [1.58, -2.73, 16.76], [0.0, -3.64, 18.32], [-4.73, -0.91, 18.32], [-1.58, -4.55, 19.89], [1.58, -4.55, 19.89], [-6.31, -0.0, 21.0], [-3.16, -0.0, 21.0], [-0.0, -3.64, 22.11], [-4.73, -0.91, 22.11], [1.58, -4.57, 23.67], [-1.58, -4.56, 23.67], [0.02, -5.46, 25.23], [-0.02, -0.01, 25.24], [-4.74, -0.92, 26.34], [-0.0, -3.64, 26.29], [1.57, -4.55, 27.48], [-1.58, -4.55, 27.29], [-0.31, -5.32, 28.85], [-3.02, -1.75, 52.6], [-3.02, -3.41, 51.56], [0.13, -3.56, 51.66], [-1.58, -0.91, 51.56], [-4.46, -0.91, 51.56], [-1.41, -4.46, 51.06], [1.69, -4.46, 51.07], [0.14, -1.78, 51.06], [-3.01, -1.74, 50.34], [-1.45, -4.48, 49.0], [1.71, -4.48, 49.0], [0.13, -1.74, 49.0], [-3.02, -1.75, 48.52], [-3.02, -3.67, 48.18], [0.13, -3.57, 48.26], [-1.35, -0.78, 48.18], [-4.69, -0.78, 48.18], [-3.02, -3.57, 46.24], [0.13, -3.57, 46.24], [-1.44, -0.84, 46.24], [-4.6, -0.84, 46.24], [-1.44, -4.48, 45.53], [1.71, -4.48, 45.53], [0.13, -1.75, 45.53], [-3.02, -1.75, 45.53], [-1.44, -4.48, 43.57], [1.71, -4.48, 43.57], [0.13, -1.75, 43.57], [-3.02, -1.75, 43.57], [-3.02, -3.57, 42.87], [0.13, -3.57, 42.87], [-1.44, -0.84, 42.87], [-4.6, -0.84, 42.87], [-3.02, -3.57, 40.91], [0.13, -3.57, 40.91], [-1.44, -0.84, 40.91], [-4.6, -0.84, 40.91], [-1.44, -4.48, 40.21], [1.71, -4.48, 40.21], [0.13, -1.75, 40.21], [-3.02, -1.75, 40.21], [-1.44, -4.48, 38.25], [1.71, -4.48, 38.25], [0.13, -1.75, 38.25], [-3.02, -1.75, 38.25], [-3.02, -3.57, 37.55], [0.13, -3.57, 37.55], [-1.44, -0.84, 37.55], [-4.6, -0.84, 37.55], [-3.02, -3.57, 35.59], [0.13, -3.57, 35.59], [-1.44, -0.84, 35.59], [-4.6, -0.84, 35.59], [-1.44, -4.48, 34.88], [1.71, -4.48, 34.88], [0.13, -1.75, 34.88], [-3.02, -1.75, 34.88], [-1.36, -4.43, 32.96], [1.66, -4.48, 32.92], [0.11, -1.79, 32.93], [-3.01, -1.74, 32.87], [-3.01, -3.67, 32.34], [0.13, -3.57, 32.01], [-1.38, -0.8, 32.21], [-4.68, -0.77, 32.35], [-2.94, -3.64, 30.4], [0.29, -3.48, 30.09], [-1.45, -0.84, 30.17], [-4.63, -0.72, 30.41], [1.92, -4.4, 29.48], [0.31, -1.6, 29.48], [-3.13, -1.8, 30.46]], "relaxed_positions_A": [[-3.21, -1.86, 7.88], [-4.7, -2.71, 9.28], [-1.62, -2.76, 9.18], [-1.55, -0.9, 10.24], [-3.17, -3.65, 10.36], [-3.14, -1.81, 11.43], [-0.02, -1.83, 11.4], [-1.57, -2.73, 12.95], [1.57, -2.74, 12.97], [-3.16, -3.64, 14.54], [-1.58, -0.91, 14.54], [0.0, -1.82, 15.65], [-3.16, -1.82, 15.65], [-1.58, -2.73, 16.76], [0.0, 0.0, 16.76], [-1.58, -0.91, 18.32], [-3.16, -3.64, 18.32], [-3.16, -1.82, 19.89], [0.0, -1.82, 19.89], [-4.73, -2.73, 21.0], [-1.58, -2.73, 21.0], [-1.58, -0.91, 22.11], [-3.16, -3.64, 22.11], [-0.01, -1.81, 23.67], [-3.15, -1.82, 23.67], [-1.57, -2.71, 25.25], [1.57, -2.74, 25.24], [-3.17, -3.64, 26.35], [-1.59, -0.91, 26.39], [-0.01, -1.83, 27.5], [-3.15, -1.82, 27.43], [-1.61, -3.05, 28.86], [-1.63, -4.59, 7.88], [-3.12, -5.45, 9.28], [-3.2, -0.02, 9.18], [0.02, -3.63, 10.24], [-4.75, -0.92, 10.36], [-1.56, -4.54, 11.43], [1.56, -4.57, 11.4], [0.01, -5.46, 12.95], [-0.01, -0.01, 12.97], [-4.73, -0.91, 14.54], [0.0, -3.64, 14.54], [1.58, -4.55, 15.65], [-1.58, -4.55, 15.65], [-3.16, 0.0, 16.76], [1.58, -2.73, 16.76], [0.0, -3.64, 18.32], [-4.73, -0.91, 18.32], [-1.58, -4.55, 19.89], [1.58, -4.55, 19.89], [-6.31, 0.0, 21.0], [-3.16, 0.0, 21.0], [0.0, -3.64, 22.11], [-4.73, -0.91, 22.11], [1.58, -4.57, 23.67], [-1.58, -4.56, 23.67], [0.02, -5.47, 25.25], [-0.02, -0.01, 25.26], [-4.74, -0.92, 26.35], [-0.0, -3.64, 26.3], [1.56, -4.55, 27.5], [-1.58, -4.55, 27.31], [-0.3, -5.33, 28.87], [-3.02, -1.74, 52.62], [-3.01, -3.41, 51.58], [0.14, -3.56, 51.68], [-1.57, -0.91, 51.58], [-4.45, -0.91, 51.58], [-1.4, -4.46, 51.08], [1.69, -4.45, 51.09], [0.14, -1.77, 51.08], [-3.0, -1.73, 50.36], [-1.44, -4.48, 49.02], [1.72, -4.48, 49.02], [0.14, -1.74, 49.02], [-3.02, -1.74, 48.54], [-3.02, -3.67, 48.2], [0.14, -3.56, 48.28], [-1.35, -0.78, 48.2], [-4.69, -0.78, 48.2], [-3.02, -3.56, 46.26], [0.14, -3.56, 46.26], [-1.44, -0.83, 46.26], [-4.59, -0.83, 46.26], [-1.44, -4.48, 45.55], [1.72, -4.48, 45.55], [0.14, -1.74, 45.55], [-3.02, -1.74, 45.55], [-1.44, -4.48, 43.59], [1.72, -4.48, 43.59], [0.14, -1.74, 43.59], [-3.02, -1.74, 43.59], [-3.02, -3.56, 42.89], [0.14, -3.56, 42.89], [-1.44, -0.83, 42.89], [-4.59, -0.83, 42.89], [-3.02, -3.56, 40.93], [0.14, -3.56, 40.93], [-1.44, -0.83, 40.93], [-4.59, -0.83, 40.93], [-1.44, -4.48, 40.23], [1.72, -4.48, 40.23], [0.14, -1.74, 40.23], [-3.02, -1.74, 40.23], [-1.44, -4.48, 38.27], [1.72, -4.48, 38.27], [0.14, -1.74, 38.27], [-3.02, -1.74, 38.27], [-3.02, -3.56, 37.57], [0.14, -3.56, 37.57], [-1.44, -0.83, 37.57], [-4.59, -0.83, 37.57], [-3.02, -3.56, 35.61], [0.14, -3.56, 35.61], [-1.44, -0.83, 35.61], [-4.59, -0.83, 35.61], [-1.44, -4.48, 34.9], [1.72, -4.48, 34.9], [0.14, -1.74, 34.9], [-3.02, -1.74, 34.9], [-1.35, -4.42, 32.99], [1.66, -4.48, 32.95], [0.11, -1.79, 32.95], [-3.01, -1.74, 32.9], [-3.0, -3.67, 32.37], [0.14, -3.56, 32.02], [-1.38, -0.8, 32.21], [-4.68, -0.77, 32.37], [-2.94, -3.65, 30.43], [0.3, -3.47, 30.11], [-1.46, -0.84, 30.19], [-4.63, -0.72, 30.43], [1.93, -4.4, 29.48], [0.31, -1.6, 29.48], [-3.15, -1.82, 30.47]], "largest_force_eV_per_A": 0.047}, "notes_on_the_results": {"warnings": ["The slab of NaScO₂ carries a field, by which its levels are put 0.40 eV lower at the interface than in its middle. The values are less sure for that.", "Alone, the slab of NaScO₂ has states deep in its gap, as a face that isn't fully reconstructed does. Its bare levels, the dipole and the work may therefore be far from a real surface's, and so may the line-up where the crystals hardly bond.", "The slab of ZnO carries a field, by which its levels are put 0.38 eV lower at the interface than in its middle. The values are less sure for that.", "ZnO's bare levels, and so the dipole, are those of its partly filled plane, and may be far from a real surface's. So may the line-up, where the crystals hardly bond."]}, "run_times": ["structure search with the learned potential PET-MAD and D3 (136 atoms): 530 s on 16 vCPUs (AMD EPYC).", "r²SCAN+rVV10 potentials and edges of a bulk crystal in our DFT code, 2 runs (4 atoms): 4 s each on 16 vCPUs (AMD EPYC).", "HSE06 band edges of a bulk crystal in our DFT code, 2 runs (4 atoms): 6 to 13 s each on 16 vCPUs (AMD EPYC, Intel Xeon).", "r²SCAN+rVV10 relaxation of a slab in our DFT code, 5 runs (64 to 136 atoms): 67 to 469 s each on 16 vCPUs (AMD EPYC).", "r²SCAN+rVV10 single point of a slab in our DFT code, 5 runs (64 to 136 atoms): 25 to 293 s each on 16 vCPUs (AMD EPYC, Intel Xeon)."]}